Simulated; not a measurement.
{"formula": "FrHF2", "space_group": "I4/mcm", "property": "orbital make-up of the electronic states", "method": {"name": "r²SCAN, with Löwdin's projections of the states", "program": "our DFT code", "known_error": "In our tests on 61 crystals, our DFT code and VASP agreed within 0.05 eV on a centre and 1 point on a share nine times in ten, but another choice of orbitals often changes a share by 10 to 60% of itself, and typically moves a centre by 0.1 eV, or by 0.3 for an early metal's d and 0.7 for a metal's p."}, "notes": ["Our DFT code projects the states on free atoms' orbitals, made orthogonal by Löwdin's method, and our own script averages over energy, so counts and shares are approximate.", "A shell's centre is the mean energy of the middle 80% of its filled states, over all its element's atoms, and its marks are the means around their 10% and 90% points. Its count includes its share of the bonds, so a formally empty shell has one too.", "What a shell has below the lowest energy that is counted, as in the 2s bands of N, O and F, is left out, so its count can be short.", "Energies are from the valence-band top, and states are counted down to −12 eV. A shell may have gaps between its marks, so its centre is a mean and needn't be a level. Weight in a distant band can pull a mark far out, and the centre too.", "The shares of the highest filled and the lowest empty state are means over any states that are degenerate with them. Those within 0.3 eV can differ, since a flatter band nearby can outweigh that state.", "The values leave out spin–orbit coupling.", "The remaining notes are on the crystal's structure and ground state.", "Nearly all the compounds of Fr from which the hull is built are copies of like elements' compounds, so a missing competing phase is likelier than usual.", "The gap of a halide in r²SCAN is typically 25 to 35% too narrow, by our tests.", "With spin–orbit coupling a gap in r²SCAN is usually too narrow, so it needn't be nearer the real one than the gap without."], "caution": "Some of these results are doubtful; see the notes after them.", "values": {"filled_shells": {"H 1s": {"electrons_per_atom": 0.3, "centre_eV": -4.83, "lower_mark_eV": -5.0, "upper_mark_eV": -4.0}, "F 2p": {"electrons_per_atom": 5.7, "centre_eV": -1.06, "lower_mark_eV": -4.5, "upper_mark_eV": -0.3}}, "shares_within_0.3_eV_of_the_valence_band_top_percent": {"F 2p": 90, "the rest": 10}, "shares_within_0.3_eV_of_the_conduction_band_bottom_percent": {"H 1s": 2, "F 2p": 1, "the rest": 97}, "shares_of_the_highest_filled_state_percent": {"F 2p": 87, "the rest": 13}, "shares_of_the_lowest_empty_state_percent": {"H 1s": 2, "the rest": 98}}, "structure": {"cell": {"a": 6.231, "c": 8.069}, "sites": [["Fr", "4a", 0, 0, 0.25], ["H", "4d", 0, 0.5, 0], ["F", "8h", 0.1292, 0.6292, 0]], "relaxed_in": "r²SCAN", "starting_structure": "a guess, made by putting other elements into another crystal's structure, with its cell estimated from like compounds, by learned potentials and a fit to DFT's volumes"}, "ground_state": {"method": "r²SCAN", "program": "our DFT code", "energy_above_hull_meV_per_atom": 0, "magnetic_order": "none"}, "notes_on_the_results": {"notes": ["The rest of the states lies in shells that aren't named, such as most elements' outer s, or in no orbital, as between the atoms. At the conduction-band bottom it is so large that the named shells are a poor description. Most metals' empty p shells aren't projected on, so their neighbours' counts and shares take in part of that weight."]}, "run_times": {"this_property": ["Our DFT code, r²SCAN single point with density of states (8 atoms, 6×6×6 k-mesh, 13×13×13 k-mesh for the density of states): 8 s on 16 vCPUs (Intel Xeon)."]}}